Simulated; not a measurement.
{"formula": "Cs2SnH4F10", "space_group": "P2_1/c", "property": "orbital make-up of the electronic states", "method": {"name": "r²SCAN, with Löwdin's projections of the states", "program": "our DFT code", "known_error": "In our tests on 61 crystals, our DFT code and VASP agreed within 0.05 eV on a centre and 1 point on a share nine times in ten, but another choice of orbitals often changes a share by 10 to 60% of itself, and typically moves a centre by 0.1 eV, or by 0.3 for an early metal's d and 0.7 for a metal's p."}, "notes": ["Our DFT code projects the states on free atoms' orbitals, made orthogonal by Löwdin's method, and our own script averages over energy, so counts and shares are approximate.", "A shell's centre is the mean energy of the middle 80% of its filled states, over all its element's atoms, and its marks are the means around their 10% and 90% points. Its count includes its share of the bonds, so a formally empty shell has one too.", "What a shell has below the lowest energy that is counted, as in the 2s bands of N, O and F, is left out, so its count can be short.", "Energies are from the valence-band top, and states are counted down to −12 eV, or −17 for Cs 5p and Sn 5s. A shell may have gaps between its marks, so its centre is a mean and needn't be a level. Weight in a distant band can pull a mark far out, and the centre too.", "The shares of the highest filled and the lowest empty state are means over any states that are degenerate with them. Those within 0.3 eV can differ, since a flatter band nearby can outweigh that state.", "The rest of the states lies in shells that aren't named, such as most elements' outer s, or in no orbital, as between the atoms. At the lowest empty state it is so large that the named shells are a poor description. Most metals' empty p shells aren't projected on, so their neighbours' counts and shares take in part of that weight.", "The empty d shell of Cs isn't projected on, so the other atoms' shares take in part of that weight.", "These states are calculated without spin–orbit coupling, which would split Cs 5p and Sn 5p.", "The remaining notes are on the crystal's structure and ground state.", "The gap of a halide in r²SCAN is typically 25 to 35% too narrow, by our tests."], "structure": {"cell": {"a": 7.819, "b": 7.049, "c": 10.466, "beta": 115.56}, "sites": [["Cs", "4e", 0.3712, 0.2161, 0.8344], ["Sn", "2a", 0, 0, 0], ["H", "4e", 0.1809, 0.5898, 1.0014], ["H", "4e", 0.2209, 0.7032, 0.7761], ["F", "4e", 0.0224, 0.7333, 0.9489], ["F", "4e", 0.0488, 0.5807, 0.6949], ["F", "4e", 0.2728, 0.0345, 0.065], ["F", "4e", 0.2872, 0.5047, 0.0356], ["F", "4e", 0.3369, 0.7266, 0.3219]], "relaxed_in": "r²SCAN", "starting_structure": "a guess, made by putting other elements into another crystal's structure, and relaxing or resizing it with learned potentials"}, "values": {"filled_shells": {"Cs 5p": {"electrons_per_atom": 6.0, "centre_eV": -3.23, "lower_mark_eV": -3.5, "upper_mark_eV": -1.9}, "Sn 5s": {"electrons_per_atom": 0.5, "centre_eV": -4.92, "lower_mark_eV": -5.4, "upper_mark_eV": -4.0}, "Sn 5p": {"electrons_per_atom": 0.7, "centre_eV": -2.49, "lower_mark_eV": -3.8, "upper_mark_eV": -1.8}, "H 1s": {"electrons_per_atom": 0.3, "centre_eV": -4.64, "lower_mark_eV": -5.2, "upper_mark_eV": -3.7}, "F 2p": {"electrons_per_atom": 5.6, "centre_eV": -1.11, "lower_mark_eV": -4.1, "upper_mark_eV": -0.2}}, "shares_within_0.3_eV_of_the_valence_band_top_percent": {"F 2p": 97, "the rest": 3}, "shares_within_0.3_eV_of_the_conduction_band_bottom_percent": {"Sn 5s": 40, "F 2p": 21, "H 1s": 5, "the rest": 34}, "shares_of_the_highest_filled_state_percent": {"F 2p": 97, "the rest": 3}, "shares_of_the_lowest_empty_state_percent": {"Sn 5s": 36, "F 2p": 18, "H 1s": 5, "the rest": 41}}, "ground_state": {"method": "r²SCAN", "program": "our DFT code", "energy_above_hull_meV_per_atom": 0, "magnetic_order": "none"}, "notes_on_the_results": {"notes": ["The highest energy at which Cs 5p holds most of the states is −2.97 eV, and the next band begins 0.30 eV above that."]}, "run_times": {"this_property": ["Our DFT code, r²SCAN single point with density of states (34 atoms, 48 k-points, 384-point k-mesh for the density of states): 2.1 min on 16 vCPUs (Intel Xeon)."]}}